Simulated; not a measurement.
{"formula": "MgSb2F12", "space_group": "P-1", "property": "dielectric response", "method": {"name": "r²SCAN perturbation theory for the field, and r²SCAN+rVV10 finite displacements for the vibrations, at 0 K", "program": "dft", "known_error": "In our tests against measurements, in r²SCAN, electronic permittivities of main-group and closed-shell compounds were typically 4% too high (65 crystals), and static ones under 20 were 4% off (85, mostly measured at room temperature)."}, "notes": ["The indices and the reflectance, at normal incidence, hold well below the gap and above the vibrations, and the polarisability is by Clausius and Mossotti's relation. A single permittivity is a mean over directions, and the single index and the reflectance follow from the mean electronic permittivity. The principal indices are listed lowest first, and the birefringence is their spread.", "Tensors have x along a and y in the plane of a and b, and a Born tensor is that of the atom at its site's listed position, with a row for each direction of the field. An element's sites are numbered in the structure's order.", "The listed frequencies are harmonic, at Γ and transverse, with each degenerate set given once. Stability away from Γ wasn't calculated.", "The values leave out spin–orbit coupling.", "The remaining notes are on the crystal's structure and ground state.", "The gap of a halide in r²SCAN+rVV10 is typically 25 to 35% too narrow, by our tests."], "structure": {"cell": {"a": 4.933, "b": 5.337, "c": 8.507, "alpha": 74.33, "beta": 89.59, "gamma": 63}, "sites": [["Mg", "1a", 0, 0, 0], ["Sb", "2i", 0.2654, 0.5104, 0.7337], ["F", "2i", 0.0092, 0.7339, 0.8724], ["F", "2i", 0.0345, 0.2604, 0.4468], ["F", "2i", 0.0737, 0.26, 0.807], ["F", "2i", 0.4502, 0.7464, 0.0636], ["F", "2i", 0.4575, 0.7456, 0.7112], ["F", "2i", 0.4617, 0.7467, 0.3708]], "relaxed_in": "r²SCAN+rVV10", "starting_structure": "a guess, made by putting other elements into another crystal's structure, and relaxing or resizing it with learned potentials"}, "values": {"static_permittivity": 4.4, "electronic_permittivity": 2.11, "ionic_permittivity": 2.29, "refractive_index": 1.45, "principal_refractive_indices": [1.451, 1.455, 1.456], "birefringence": 0.005, "reflectance_below_the_gap": 0.034, "electronic_polarisability_Å3_per_formula_unit": 12.3, "static_permittivity_tensor": [[4.32, -0.06, 0], [-0.06, 4.39, -0.01], [0, -0.01, 4.49]], "electronic_permittivity_tensor": [[2.12, 0, 0], [0, 2.11, 0], [0, 0, 2.12]], "born_charges_e": [{"site": "Mg", "mean": 2.25, "tensor": [[2.18, -0.07, -0.23], [0.05, 2.37, -0.06], [0.22, -0.04, 2.2]]}, {"site": "Sb", "mean": 4.12, "tensor": [[4.15, 0.02, 0.03], [-0.03, 4.0, 0.06], [-0.09, 0.05, 4.2]]}, {"site": "F1", "mean": -0.97, "tensor": [[-0.74, 0.14, 0.13], [0.08, -1.21, -0.42], [0.08, -0.44, -0.97]]}, {"site": "F2", "mean": -0.76, "tensor": [[-0.72, 0.07, -0.19], [0.07, -0.65, 0.1], [-0.18, 0.09, -0.91]]}, {"site": "F3", "mean": -0.98, "tensor": [[-1.2, -0.35, 0.35], [-0.33, -0.86, 0.23], [0.29, 0.21, -0.89]]}, {"site": "F4", "mean": -0.97, "tensor": [[-0.96, 0.22, -0.29], [0.21, -0.83, 0.24], [-0.35, 0.27, -1.13]]}, {"site": "F5", "mean": -0.78, "tensor": [[-0.93, -0.19, -0.01], [-0.19, -0.77, -0.02], [0.02, 0.01, -0.63]]}, {"site": "F6", "mean": -0.78, "tensor": [[-0.7, 0.13, 0.08], [0.16, -0.87, -0.15], [0.11, -0.16, -0.77]]}], "infrared_active_frequencies_cm-1": [102, 108, 117, 174, 187, 213, 222, 239, 242, 269, 277, 294, 373, 377, 387, 533, 541, 603, 679, 682, 694], "permittivity_that_each_adds": [0.06, 0.0, 0.02, 0.11, 0.08, 0.07, 0.4, 0.4, 0.37, 0.08, 0.02, 0.01, 0.13, 0.05, 0.08, 0.07, 0.06, 0.12, 0.06, 0.05, 0.04], "other_optical_frequencies_cm-1": [82, 85, 98, 127, 134, 166, 193, 208, 215, 262, 281, 288, 307, 319, 337, 509, 518, 632, 677, 683, 709], "highest_polar_longitudinal_frequency_cm-1": 729}, "ground_state": {"method": "r²SCAN+rVV10", "program": "dft", "energy_above_hull_meV_per_atom": 0, "magnetic_order": "none"}, "notes_on_the_results": {"notes": ["Light that passes straight through the layers has indices of 1.451 and 1.455, which differ by 0.004.", "For a field straight across the layers the static permittivity is 4.49. Of the 2.29 that the ions add to the mean permittivity, 0.40 comes from the vibration at 222 cm⁻¹ (kinetic energy 75% F, 13% Sb and 12% Mg), 0.40 from that at 239 cm⁻¹ (71% F, 18% Sb and 11% Mg) and 0.37 from that at 242 cm⁻¹ (63% F, 24% Sb and 13% Mg). The lowest vibration that adds 0.1 or more is at 174 cm⁻¹ (96% F), and adds 0.11. The polar vibrations' mean frequency, weighted by what each adds and taken over inverse squares, is 257 cm⁻¹. That leaves out those under 174 cm⁻¹, which together add only 0.09.", "The lowest optical vibration's kinetic energy is 54% F and 46% Sb, and the highest one's 82% F and 18% Sb.", "The structure's symmetry forbids piezoelectricity."]}, "run_times": {"this_property": ["r²SCAN+rVV10 finite-difference Γ-point phonons with their ground state (15 atoms, 60 k-points): 2.2 min on 16 vCPUs (AMD EPYC).", "r²SCAN DFPT permittivity and Born charges with their ground state (15 atoms, 60 k-points, further k-points of its own for the field's response): 12 s on 16 vCPUs (AMD EPYC).", "Together these used 39 vCPU-minutes."]}}